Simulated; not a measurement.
{"formula": "RbSc(SeO3)(SeO4)", "space_group": "R-3m", "property": "phonon spectrum", "method": {"name": "harmonic phonons by finite displacements in r²SCAN", "program": "Our DFT code for the forces and phonopy 4.13 for the interpolation, with our own scripts for the force constants and sums", "known_error": "In our tests of r²SCAN, 11 of 136 crystals with a measured structure had an imaginary mode, and in 7 crystals whose lowest mode was at 20i to 73i cm⁻¹, VASP's lay within 9 cm⁻¹ of it."}, "notes": ["The force constants are from frozen waves at 4 distinct wavevectors, on a superlattice that is at least 11 Å across.", "The LO–TO splitting is from Born charges and ε∞ found by perturbation theory in our DFT code with r²SCAN.", "The optical frequencies at Γ are without the shift of the longitudinal modes.", "The zone's boundary is listed only where a wave doubles the cell.", "The dispersion's lines are in the reciprocal axes of the conventional cell, and run from Γ up to the wave that doubles the primitive cell. A point with * is interpolated, which is least sure for the lowest branches, and can make a real mode imaginary. At ζ = 0 the longitudinal modes have their shift for that direction.", "A negative frequency is an imaginary one.", "Wavevectors q are in the reciprocal axes of the conventional cell.", "The remaining notes are on the crystal's structure and ground state.", "The gap in r²SCAN is typically 20 to 30% too narrow, by our tests."], "caution": "Some of these results are doubtful; see the notes after them.", "values": {"has_imaginary_modes": true, "most_imaginary_frequency_cm-1": -49, "most_imaginary_at": "Γ", "highest_frequency_cm-1": 981, "optical_frequencies_at_gamma_cm-1": [-49, -48, 32, 32, 43, 43, 46, 53, 53, 71, 73, 73, 74, 74, 98, 127, 127, 136, 137, 148, 148, 157, 160, 214, 214, 218, 218, 270, 278, 286, 286, 287, 287, 325, 325, 327, 327, 389, 399, 399, 402, 402, 411, 448, 448, 452, 452, 568, 600, 699, 699, 704, 704, 831, 831, 832, 832, 843, 844, 904, 908, 955, 978], "highest_longitudinal_frequency_at_gamma_cm-1": 981, "frequencies_at_zone_boundary_cm-1": {"q = (0, 0, 3/2)": [-49, -48, 12, 12, 26, 26, 27, 32, 48, 48, 50, 50, 72, 72, 75, 75, 84, 106, 127, 127, 136, 137, 148, 148, 158, 158, 214, 214, 217, 217, 278, 280, 286, 286, 286, 286, 326, 326, 326, 326, 400, 400, 401, 401, 410, 411, 448, 448, 451, 451, 600, 601, 699, 699, 704, 704, 831, 831, 832, 832, 843, 844, 908, 908, 978, 981], "q = (1/2, 0, 1/2)": [-18, 14, 45, 49, 53, 55, 56, 63, 72, 73, 79, 89, 104, 106, 109, 113, 114, 116, 130, 131, 135, 145, 158, 158, 182, 184, 206, 210, 223, 226, 269, 270, 274, 276, 305, 312, 312, 312, 334, 340, 390, 391, 400, 402, 417, 424, 449, 452, 465, 473, 554, 560, 701, 706, 768, 768, 834, 834, 835, 838, 886, 888, 920, 928, 943, 951], "q = (0, 1/2, 1)": [-14, 11, 45, 46, 54, 56, 60, 65, 66, 74, 79, 90, 103, 107, 109, 112, 114, 116, 130, 131, 136, 145, 158, 158, 182, 184, 206, 210, 223, 226, 269, 270, 274, 275, 308, 309, 311, 313, 336, 338, 390, 390, 400, 402, 417, 424, 449, 452, 464, 473, 554, 560, 701, 706, 768, 768, 834, 834, 836, 836, 886, 888, 922, 926, 943, 951]}, "dispersion_cm-1": {"(ζ, 0, 0)": {"ζ = 0": [-49, -48, 0, 0, 0, 32, 32, 43, 44, 46, 53, 55, 71, 73, 73, 74, 77, 98, 127, 135, 136, 137, 148, 148, 157, 160, 214, 217, 218, 218, 270, 278, 286, 286, 287, 318, 325, 327, 327, 360, 389, 399, 402, 402, 408, 411, 448, 452, 452, 470, 568, 600, 699, 704, 704, 747, 831, 832, 832, 843, 844, 904, 908, 909, 955, 978], "ζ = 3/4*": [-26, -16, 28, 40, 43, 47, 55, 58, 59, 65, 66, 84, 86, 89, 90, 94, 104, 108, 126, 139, 140, 141, 143, 149, 159, 164, 217, 220, 229, 232, 254, 255, 280, 281, 320, 320, 321, 322, 329, 334, 387, 396, 399, 401, 410, 424, 448, 452, 466, 473, 554, 578, 699, 706, 740, 764, 833, 833, 839, 840, 867, 894, 907, 913, 956, 964], "ζ = 3/2": [-14, 11, 45, 46, 54, 56, 60, 65, 66, 74, 79, 90, 103, 107, 109, 112, 114, 116, 130, 131, 136, 145, 158, 158, 182, 184, 206, 210, 223, 226, 269, 270, 274, 275, 308, 309, 311, 313, 336, 338, 390, 390, 400, 402, 417, 424, 449, 452, 464, 473, 554, 560, 701, 706, 768, 768, 834, 834, 836, 836, 886, 888, 922, 926, 943, 951]}, "(ζ, ζ, 0)": {"ζ = 0": [-49, -48, 0, 0, 0, 32, 32, 43, 44, 46, 53, 55, 71, 73, 73, 74, 77, 98, 127, 135, 136, 137, 148, 148, 157, 160, 214, 217, 218, 218, 270, 278, 286, 286, 287, 318, 325, 327, 327, 360, 389, 399, 402, 402, 408, 411, 448, 452, 452, 470, 568, 600, 699, 704, 704, 747, 831, 832, 832, 843, 844, 904, 908, 909, 955, 978], "ζ = 1/3*": [38, 47, 51, 55, 55, 57, 73, 73, 80, 88, 101, 101, 103, 104, 107, 109, 119, 120, 131, 131, 141, 141, 145, 145, 179, 179, 200, 209, 256, 260, 262, 262, 275, 276, 289, 293, 316, 320, 320, 320, 383, 383, 403, 416, 424, 424, 456, 464, 464, 466, 553, 553, 703, 712, 769, 770, 819, 819, 850, 850, 888, 888, 922, 927, 944, 944], "ζ = 1/2": [-14, 11, 45, 46, 54, 56, 60, 65, 66, 74, 79, 90, 103, 107, 109, 112, 114, 116, 130, 131, 136, 145, 158, 158, 182, 184, 206, 210, 223, 226, 269, 270, 274, 275, 308, 309, 311, 313, 336, 338, 390, 390, 400, 402, 417, 424, 449, 452, 464, 473, 554, 560, 701, 706, 768, 768, 834, 834, 836, 836, 886, 888, 922, 926, 943, 951]}, "(0, 0, ζ)": {"ζ = 0": [-49, -48, 0, 0, 0, 32, 32, 43, 43, 46, 53, 53, 73, 73, 74, 74, 81, 107, 127, 127, 136, 137, 148, 148, 157, 160, 214, 214, 218, 218, 278, 280, 286, 286, 287, 287, 325, 325, 327, 327, 399, 399, 402, 402, 411, 411, 448, 448, 452, 452, 600, 601, 699, 699, 704, 704, 831, 831, 832, 832, 843, 844, 908, 908, 978, 981], "ζ = 3/4*": [-49, -48, 8, 8, 15, 29, 29, 41, 45, 45, 52, 52, 72, 72, 74, 74, 83, 106, 127, 127, 136, 137, 148, 148, 157, 159, 214, 214, 218, 218, 278, 280, 287, 287, 287, 287, 325, 325, 327, 327, 399, 399, 401, 401, 410, 411, 448, 448, 451, 451, 600, 601, 699, 699, 704, 704, 831, 831, 832, 832, 843, 844, 908, 908, 978, 981], "ζ = 3/2": [-49, -48, 12, 12, 26, 26, 27, 32, 48, 48, 50, 50, 72, 72, 75, 75, 84, 106, 127, 127, 136, 137, 148, 148, 158, 158, 214, 214, 217, 217, 278, 280, 286, 286, 286, 286, 326, 326, 326, 326, 400, 400, 401, 401, 410, 411, 448, 448, 451, 451, 600, 601, 699, 699, 704, 704, 831, 831, 832, 832, 843, 844, 908, 908, 978, 981]}}, "density_of_states": {"bin_width_cm-1": 50, "percent_of_modes": [6, 14, 14, 4, 6, 7, 8, 3, 7, 5, 0, 3, 0, 0, 3, 2, 6, 3, 4, 2], "percent_imaginary": 1.1}, "mean_frequency_cm-1": null, "zero_point_energy_meV_per_atom": null, "vibrational_entropy_J_per_K_mol_atoms": null, "isochoric_heat_capacity_J_per_K_mol_atoms": null}, "structure": {"cell": {"a": 5.587, "c": 40.783}, "sites": [["Rb", "3a", 0, 0, 0], ["Rb", "3b", 0, 0, 0.5], ["Sc", "6c", 0, 0, 0.0972], ["Se", "6c", 0, 0, 0.228], ["Se", "6c", 0, 0, 0.3833], ["O", "6c", 0, 0, 0.3438], ["O", "18h", 0.156, 0.844, 0.7912], ["O", "18h", 0.1597, 0.8403, 0.6024]], "relaxed_in": "r²SCAN", "starting_structure": "a guess, made by putting other elements into another crystal's structure, and relaxing or resizing it with learned potentials"}, "ground_state": {"method": "r²SCAN", "program": "our DFT code", "energy_above_hull_meV_per_atom": 0, "magnetic_order": "none"}, "notes_on_the_results": {"notes": ["There are imaginary modes at 4 of the 4 wavevectors that were calculated. The lowest calculated mode is 49i cm⁻¹ at Γ. It has 100% of its kinetic energy on O, and moves the atoms mostly perpendicular to c. O moves furthest. So the crystal would distort at 0 K, unless zero-point motion prevents it. Heat can make such a structure stable, which harmonic phonons can't show.", "The sums over the modes don't count as values, since they need every mode to be real. With every imaginary mode, which is 1.1% of all, taken as a real one of the same size, the sums over the zone give a mean frequency of 356 cm⁻¹, a zero-point energy of 66.2 meV per atom, and at 298 K an entropy of 25.6 and a heat capacity of 18.9 J/(K·mol of atoms). The lowest gap in the spectrum runs from 184 to 200 cm⁻¹."]}, "run_times": {"this_property": ["Our DFT code, r²SCAN single point, 21 runs (22 atoms, 32 k-points): 24 to 46 s each on 4 vCPUs (Intel Xeon), summing to 13 min.", "Our DFT code, r²SCAN single point, 51 runs (44 atoms, 16 k-points): 10 to 35 s each on 16 vCPUs, summing to 20 min.", "Our DFT code, r²SCAN DFPT permittivity and Born charges with their ground state (22 atoms, 32 k-points, further k-points of its own for the field's response): 23 s on 16 vCPUs (Intel Xeon).", "phonopy, phonon spectrum and thermal properties from given force constants (22 atoms): 20 s on 4 vCPUs (Intel Xeon).", "phonopy, phonon density of states from given force constants (22 atoms): 8 s on 4 vCPUs (Intel Xeon).", "phonopy, phonon dispersion from given force constants (22 atoms): 2 s on 4 vCPUs (Intel Xeon).", "Together these used 6.3 vCPU-hours."]}}